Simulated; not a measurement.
{"film": "amorphous Ga–Zn oxide (Ga:Zn = 5:1)", "defect": "an added H₂ molecule", "series": "H₂ molecules in amorphous Ga–Zn oxide (Ga:Zn = 5:1), from site to site", "method": "Plane-wave PAW DFT in our DFT code, at the one k-point (¼, ¼, ¼) and at the film's own fixed lattice. r²SCAN found the structures, with the middle of a smooth cutoff at 330 eV in the searches and then at 540 eV. HSE06, DD-PBE0 and HISS are single points at those structures, at 510 eV. DD-PBE0 has 1/ε∞ = 0.309 of exact exchange, by the film's calculated ε∞, and HISS is a double range-separated hybrid. An even number of electrons was relaxed without spin, and then tested for a lower magnetic state in r²SCAN, but in the hybrids only at saddles with a narrow gap. \"HSE06, relaxed\" is no single point, but has each structure converged again in HSE06. At each charge DFT relaxed starting structures about the site, and for a full shell that stayed there a learned potential proposed more. The lowest form at the site was taken, which needn't be the lowest in the cell. Where hops were searched, it then settled, step by step, into any lower minimum that it reaches with its electrons kept, either over less than 0.2 eV or, if that minimum is no hop away, by a way no higher than its lowest hop. Values are for the settled form unless they say otherwise. Only intact H₂ was searched, and a split pair may lie lower. Its turning is treated as a harmonic vibration, which is crude in a wide void. A hop moves an O or H by over 1.5 Å to another site, or changes what an H is bonded to. It keeps any trapped electrons at every minimum and saddle on its way, and in r²SCAN has a barrier back of at least 0.15 eV. Its barrier is r²SCAN's highest saddle over the start, with no zero-point energy or correction for images. Where it has several, those within 0.1 eV of that one were tested too, and some lower ones, as where its prefactor is large. Its rate adds the waiting time over any of them that lengthens the wait by a quarter or more in some method. An untested one may still be the slowest. A rate is along that one way, and counts no time in any minimum but the start. A hop's end may fall further. A single hop may be undone, so these aren't the activation energies of diffusion. Climbing-image nudged elastic bands (NEBs) ran towards the likeliest neighbouring minima. A saddle was sought at each hump, and any that converged was relaxed down both sides, until saddles, or NEBs with no hump, joined the two ends, or a few rounds had run. The lowest hops found are given, with each sort of end in turn. Rates are from harmonic transition-state theory with quantum modes and no thermal expansion, times Skodje and Truhlar's tunnelling factor for a parabolic barrier. A prefactor is one saddle's rate divided by exp(−barrier/kT), so it includes the zero-point energy, which the barrier leaves out. Every method's rate has r²SCAN's prefactor, in which any other mode within 15 cm⁻¹ of zero counts as 15. The modes are the whole cell's, at the lower cutoff. Structures and charges are r²SCAN's. In, Ga and Zn count as bonded to O within 2.65, 2.35 and 2.5 Å, and to H within 2.45, 2.2 and 2.25. A bond to O is broken or made if it passes that by 0.15 Å on both sides. Coordinates are in Å from the O, the vacant site, the H or the middle of two H.", "film's_making": "The film is modelled by 8 cubic, periodic and stoichiometric cells of 174 atoms, with no surface and no hydrogen of their own. A learned potential cooled each from a melt, at 10 K/ps from 1,900 to 700 K, at no pressure. r²SCAN relaxed the cells to zero pressure, though a cube keeps a shear stress of about 1 GPa, and aged them: it put a vacancy (neutral, and +2) or a proton at each O, or a hydride beside each metal atom, relaxed, undid that and relaxed again, and kept any form that was over 0.04 eV lower with no O–O or metal–metal bond. A wider search can still find lower ones. A sputtered or ALD film isn't made so, and its structure may differ.", "known_errors": "At 34 sites r²SCAN's search was repeated with twice the effort and another seed. Of their 50 lowest barriers, 37 stayed within 0.05 eV. The rest moved by a median of 24%, and three several-fold, mostly as the defect began in another form. At the full cutoff and with opposite finite differences, 12 hops' r²SCAN prefactors moved by 0.08 of a decade (root mean square; 20%), but the harmonic approximation itself wasn't tested. Converged again in cells eight times as large, in r²SCAN at the lower cutoff, 61 barriers moved by 0.10 eV (root mean square; 12% of their mean), and most where the defect rearranges the film widely. Nine more had saddles whose filled level lay over r²SCAN's conduction edge or within 0.3 eV of it, and at least four of those ionised. Even with their electrons kept at the defect, the nine fell by 25% on average (17% in HSE06 at those structures), and two by over 75%. At the same structures, 31 r²SCAN barriers differed in VASP by 0.05 eV (root mean square; 6%). Against the RPA at the same structures, 36 barriers of defects with H were on average 12% lower in r²SCAN, and 7 to 8% in HSE06 and DD-PBE0, while HISS's scattered by 12%. For 24 of bare vacancies, the root mean square difference was 5% in HSE06 and DD-PBE0, 10% in r²SCAN and 14% in HISS.", "lab_check": "We found no measured barrier or rate that is known to be this defect's, so these values are unchecked. Models of films' anneals and transistors' drift that were built on like calculations have missed their tests against measurements.", "cell": {"atoms": "Ga60 Zn12 O102", "side_Å": 12.89, "film's_density_g/cm³": 5.2}, "site": "cell 2, site 107, an O that was chosen beside its cell's widest void", "charges": [{"charge": "0", "start": {"hydrogen_is": "one H on metal and a hydroxyl", "hydrogen": [{"nearest_O_Å": 2.418, "its_metals": "Ga at 1.60 Å (4 O)", "other_H_Å": 1.528, "Bader_charge_e": -0.45}, {"nearest_O_Å": 0.988, "next_O_Å": 2.84, "between_those_O_Å": 3.53, "nearest_O's_metals": "Ga at 1.87 Å (4 O), Ga at 1.91 Å (4 O)", "other_H_Å": 1.528, "Bader_charge_e": 0.61}]}, "search": "99 relaxations at neighbouring places, 44 NEBs and 52 saddles", "hops": [{"hop": "from one H on metal and a hydroxyl to H₂", "saddles_on_the_way": 5, "H_moves_Å": [2.96, 2.08], "film's_change": {"furthest_move": "O by 0.71 Å", "move_over_0.5_Å": "4 O, 1 Zn and 1 Ga", "bonds_broken": "4 Ga–O and 1 Zn–O", "bonds_made": "3 Ga–O and 1 Zn–O"}, "saddle": {"its_unstable_mode_moves_most": "H", "hydrogen": [{"nearest_O_Å": 2.307, "other_H_Å": 0.748, "Bader_charge_e": -0.05}, {"nearest_O_Å": 2.207, "other_H_Å": 0.748, "Bader_charge_e": 0.05}], "atoms_within_3.5_Å_of_the_moving_H_xyz": "H 0.00 0.00 0.00; H 0.27 0.27 0.64; O -2.03 -0.03 -1.09; Zn -1.81 -1.63 0.11; Ga -1.90 1.60 -0.25; O -0.27 -2.26 1.12; O 1.99 1.64 0.87; O -0.50 2.64 -0.72; Ga 1.31 2.36 -0.65; O -3.07 -0.71 1.40; O 3.09 -1.37 0.85", "imaginary_wavenumber_cm⁻¹": 257}, "end": {"hydrogen_is": "H₂", "hydrogen": [{"nearest_O_Å": 2.316, "other_H_Å": 0.747, "Bader_charge_e": -0.01}, {"nearest_O_Å": 2.395, "other_H_Å": 0.747, "Bader_charge_e": 0.0}]}, "end_over_the_start_eV": {"r²SCAN": 0.46, "HSE06": 0.59, "DD-PBE0": 0.64, "HISS": 0.7, "HSE06, relaxed": 0.59}, "barrier_eV": {"r²SCAN": 0.73, "HSE06": 0.9, "DD-PBE0": 0.96, "HISS": 1.06, "HSE06, relaxed": 0.9}, "barrier's_range_across_methods": {"eV": 0.32, "percent_of_their_mean": 36}, "zero-point_change_eV": -0.13, "rates": {"100 °C": {"prefactor_THz": 350.0, "log10_of_the_rate_per_second": {"r²SCAN": 4.6, "HSE06": 2.4, "DD-PBE0": 1.6, "HISS": 0.3, "HSE06, relaxed": 2.4}, "range_in_decades": 4.4, "H's_rate_over_D's": 2.1}, "250 °C": {"prefactor_THz": 190.0, "log10_of_the_rate_per_second": {"r²SCAN": 7.2, "HSE06": 5.6, "DD-PBE0": 5.0, "HISS": 4.1, "HSE06, relaxed": 5.6}, "range_in_decades": 3.1, "H's_rate_over_D's": 1.6}, "400 °C": {"prefactor_THz": 150.0, "log10_of_the_rate_per_second": {"r²SCAN": 8.7, "HSE06": 7.4, "DD-PBE0": 7.0, "HISS": 6.3, "HSE06, relaxed": 7.5}, "range_in_decades": 2.4, "H's_rate_over_D's": 1.5}}}, {"hop": "the proton moves to another O", "saddles_on_the_way": 2, "places_move,_whichever_atoms_take_them,_by_Å": {"the hydroxyl's O": 3.38, "the proton": 1.87, "the hydride": 0.14}, "film's_change": {"furthest_move": "O by 0.58 Å", "move_over_0.5_Å": "1 O", "bonds_broken": "1 Ga–O", "bonds_made": "1 Ga–O"}, "saddle": {"its_unstable_mode_moves_most": "H", "hydrogen": [{"nearest_O_Å": 2.288, "its_metals": "Ga at 1.83 Å (4 O)", "other_H_Å": 0.996, "Bader_charge_e": -0.39}, {"nearest_O_Å": 1.292, "next_O_Å": 2.67, "between_those_O_Å": 3.29, "nearest_O's_metals": "Ga at 1.90 Å (4 O), Ga at 1.92 Å (4 O), Ga at 2.26 Å (5 O)", "other_H_Å": 0.996, "Bader_charge_e": 0.43}], "atoms_within_3.5_Å_of_the_moving_H_xyz": "H 0.00 0.00 0.00; H -0.43 0.42 -0.79; O 0.53 -0.60 1.01; Ga 0.73 -2.47 0.61; O 1.98 0.57 -1.69; O 0.16 -2.45 -1.11; Ga -0.26 -0.37 2.72; Ga -1.36 1.21 -2.15; O 0.57 2.77 0.43; O -2.82 -1.00 -0.67; Zn -1.50 -1.89 -1.97; O -0.56 1.43 2.80; Ga 2.68 -0.54 1.71; O -2.28 2.16 -0.79; O -1.96 -1.29 2.30; Ga -1.16 3.17 0.23; Ga 1.16 2.31 2.19", "imaginary_wavenumber_cm⁻¹": 958}, "end": {"hydrogen_is": "one H on metal and a hydroxyl", "hydrogen": [{"nearest_O_Å": 2.487, "its_metals": "Ga at 1.59 Å (4 O)", "other_H_Å": 1.738, "Bader_charge_e": -0.43}, {"nearest_O_Å": 0.987, "next_O_Å": 2.53, "between_those_O_Å": 2.76, "nearest_O's_metals": "Ga at 1.93 Å (4 O), Ga at 2.12 Å (5 O), Ga at 2.17 Å (5 O)", "other_H_Å": 1.738, "Bader_charge_e": 0.63}]}, "end_over_the_start_eV": {"r²SCAN": 0.62, "HSE06": 0.66, "DD-PBE0": 0.67, "HISS": 0.68, "HSE06, relaxed": 0.65}, "barrier_eV": {"r²SCAN": 1.04, "HSE06": 1.18, "DD-PBE0": 1.25, "HISS": 1.33, "HSE06, relaxed": 1.18}, "barrier's_range_across_methods": {"eV": 0.29, "percent_of_their_mean": 24}, "zero-point_change_eV": -0.17, "rates": {"100 °C": {"prefactor_THz": 5000.0, "log10_of_the_rate_per_second": {"r²SCAN": 1.6, "HSE06": -0.2, "DD-PBE0": -1.1, "HISS": -2.3, "HSE06, relaxed": -0.2}, "range_in_decades": 3.9, "H's_rate_over_D's": 5.5}, "250 °C": {"prefactor_THz": 1000.0, "log10_of_the_rate_per_second": {"r²SCAN": 5.0, "HSE06": 3.7, "DD-PBE0": 3.0, "HISS": 2.2, "HSE06, relaxed": 3.7}, "range_in_decades": 2.8, "H's_rate_over_D's": 3.2}, "400 °C": {"prefactor_THz": 490.0, "log10_of_the_rate_per_second": {"r²SCAN": 6.9, "HSE06": 5.9, "DD-PBE0": 5.4, "HISS": 4.7, "HSE06, relaxed": 5.9}, "range_in_decades": 2.1, "H's_rate_over_D's": 2.4}}}, {"hop": "from one H on metal and a hydroxyl to two hydroxyls", "saddles_on_the_way": 1, "H_moves_Å": [2.41, 0.59], "film's_change": {"furthest_move": "Ga by 1.54 Å", "move_over_0.5_Å": "2 Ga, 6 O and 1 Zn", "bonds_broken": "6 Ga–O and 2 Zn–O", "bonds_made": "3 Ga–O and 1 Zn–O"}, "saddle": {"its_unstable_mode_moves_most": "H", "hydrogen": [{"nearest_O_Å": 1.395, "next_O_Å": 2.67, "between_those_O_Å": 3.58, "nearest_O's_metals": "Ga at 1.79 Å (4 O), Zn at 1.87 Å (4 O)", "its_metals": "Ga at 1.75 Å (4 O), Ga at 2.15 Å (4 O)", "other_H_Å": 3.012, "Bader_charge_e": -0.03}, {"nearest_O_Å": 0.977, "next_O_Å": 2.17, "between_those_O_Å": 3.11, "nearest_O's_metals": "Ga at 1.87 Å (4 O), Ga at 1.91 Å (4 O)", "other_H_Å": 3.012, "Bader_charge_e": 0.64}], "atoms_within_3.5_Å_of_the_moving_H_xyz": "H 0.00 0.00 0.00; O 0.58 0.37 -1.22; Ga -1.30 -1.15 0.19; Ga -0.65 0.70 1.92; Ga 2.30 -0.11 -1.01; O 1.17 0.70 2.30; O -2.49 -0.27 -1.09; O -0.91 -2.36 -1.27; O -2.40 -0.21 1.59; Zn 0.51 2.00 -2.13; O -1.41 2.30 1.26; H 1.92 -2.31 0.20; O 2.58 -1.60 0.10; O 3.14 1.24 -0.04; Ga -3.13 1.22 0.52", "imaginary_wavenumber_cm⁻¹": 1118}, "end": {"hydrogen_is": "two hydroxyls", "hydrogen": [{"nearest_O_Å": 0.973, "next_O_Å": 2.12, "between_those_O_Å": 3.04, "nearest_O's_metals": "Ga at 1.83 Å (4 O), Zn at 1.97 Å (5 O)", "other_H_Å": 3.162, "Bader_charge_e": 0.64}, {"nearest_O_Å": 0.977, "next_O_Å": 2.18, "between_those_O_Å": 3.12, "nearest_O's_metals": "Ga at 1.86 Å (4 O), Ga at 1.93 Å (4 O)", "other_H_Å": 3.162, "Bader_charge_e": 0.64}], "trapped_electrons": {"of_the_highest_filled_level": "Ga with 3 O has 21% (and gains 0.73 e), Ga with 3 O has 15% (and gains 0.48 e)", "closest_of_those_metals": "Ga–Ga at 2.38 Å, against 3.13 in the perfect film"}}, "end_over_the_start_eV": {"r²SCAN": 0.62, "HSE06": 0.71, "DD-PBE0": 0.82, "HISS": 0.97, "HSE06, relaxed": 0.71}, "barrier_eV": {"r²SCAN": 1.87, "HSE06": 2.02, "DD-PBE0": 2.17, "HISS": 2.45, "HSE06, relaxed": 2.02}, "barrier's_range_across_methods": {"eV": 0.58, "percent_of_their_mean": 27}, "zero-point_change_eV": -0.13, "rates": {"100 °C": {"prefactor_THz": 2700.0, "log10_of_the_rate_per_second": {"r²SCAN": -9.8, "HSE06": -11.8, "DD-PBE0": -13.9, "HISS": -17.6, "HSE06, relaxed": -11.8}, "range_in_decades": 7.8, "H's_rate_over_D's": 2.8}, "250 °C": {"prefactor_THz": 880.0, "log10_of_the_rate_per_second": {"r²SCAN": -3.1, "HSE06": -4.5, "DD-PBE0": -6.0, "HISS": -8.6, "HSE06, relaxed": -4.5}, "range_in_decades": 5.6, "H's_rate_over_D's": 1.9}, "400 °C": {"prefactor_THz": 560.0, "log10_of_the_rate_per_second": {"r²SCAN": 0.7, "HSE06": -0.4, "DD-PBE0": -1.5, "HISS": -3.6, "HSE06, relaxed": -0.4}, "range_in_decades": 4.3, "H's_rate_over_D's": 1.6}}}]}], "note_on_the_runs": "A run of rough relaxations has up to four, with the time of all and the steps of the longest.", "run_times": ["rough r²SCAN relaxations of a search, in our DFT code, 27 runs (176 atoms): 124 to 3,165 s each on 4 vCPUs (AMD EPYC, Intel Xeon).", "rough r²SCAN bands, with their saddles and descents, in our DFT code, 40 runs (176 atoms): 256 to 5,968 s each on 4 vCPUs (AMD EPYC, Intel Xeon).", "rough r²SCAN bands, with their saddles and descents, in our DFT code, 4 runs (176 atoms): 279 to 3,377 s each on 8 vCPUs (AMD EPYC 9755).", "r²SCAN saddle search and single point, in our DFT code, 3 runs (176 atoms): 267 to 353 s each on 8 vCPUs (AMD EPYC 9755).", "single points in HSE06, DD-PBE0, HISS, with the search for lower states, in our DFT code, 6 runs (176 atoms): 1,579 to 1,966 s each on 16 vCPUs (AMD EPYC 9755).", "HSE06 saddle search and single point, in our DFT code, 3 runs (176 atoms): 1,245 to 1,536 s each on 16 vCPUs (AMD EPYC 9755).", "r²SCAN relaxation and single point, in our DFT code, 3 runs (176 atoms): 304 to 380 s each on 8 vCPUs (AMD EPYC 9755).", "HSE06 relaxation and single point, in our DFT code, 3 runs (176 atoms): 895 to 1,155 s each on 16 vCPUs (AMD EPYC 9755, Intel Xeon).", "the whole cell's rough r²SCAN force constants, by finite differences, in our DFT code, 4 runs (176 atoms): 175 to 203 s each on one H100."]}